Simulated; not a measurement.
{"property": "nucleation of a metal on a surface: a small cluster, flat against heaped", "metal": "Ir", "atoms": 5, "substrate": "Ir(111)", "series": ["Ir clusters on Ir(111), by the number of atoms", "Clusters of 5 atoms on Ir(111), by the metal", "Clusters of 5 Ir atoms, by the substrate"], "slab": "The slab was cut from the bulk crystal, and its lowest 32 atoms are held. Its cell has 64 atoms.", "method": "Plane-wave PAW DFT, with a dipole correction, a 3×3 k-mesh and 0.15 eV of Gaussian smearing, from which the energies are extrapolated to none. r²SCAN+rVV10 (cutoff 570 eV) chose the structures. RPBE (420 eV) and PBEsol (420 eV) relaxed those again wherever they give a value, with no wider search. Each of these has its own lattice constant. In the DFT code each final energy had a search for lower electronic states with collinear spins, which doesn't try every magnetic order. There is no spin–orbit, zero-point or thermal term, and no vibrations were calculated. The free atom is in each method's lowest state, which needn't be the real atom's.", "search": "The learned potentials PET-MAD-S v1.6.0 and PET-OMat-S v1.0.0 (with D3) relaxed 200 random, grown and altered starts, and any that split or came within 4.3 Å of its periodic image was dropped. r²SCAN+rVV10 at 450 eV on a 2×2 k-mesh shifted off Γ began to relax 15 of their low structures, and went on with 2, of which 2 had the full settings. A potential also chose some of the relaxations' steps, but every structure here ends on DFT's own forces (at most 0.06 eV/Å, or 0.08 in the other relaxed methods).", "definitions": "A cluster is heaped if an atom sits on top of others, or stands over 1.2 Å above one and clearly further from the slab, so an upright one counts. Any other is called flat, and can be tilted, puckered or even three-dimensional. Either may be a saddle. One under which a bond of the slab has parted counts apart, as reacted. Reactions, alloying and defects weren't searched for. But for their difference, the energies are of the lower of flat and heaped, and a positive binding is a gain.", "known_errors": "This method missed our own marks against measurements. In r²SCAN+rVV10, dimers' binding on metals had a median error of 47% (0.09 eV; always guessing the measured median gives 34%), too strong in 6 of 14, with the right sign in 10 of 11 changes over 0.1 eV. Lone atoms' binding, nearly all on metals, had a median error of 26% (0.53 eV; always guessing the measured median gives 15%), too strong in 21 of 26, with the right sign in 48 of 62 changes over 0.1 eV. Whether the flat cluster of six is the lower gave the observed wetting in 50 of 59 pairs, and wrongly said 'wets' in 9 and 'does not wet' in 0, while guessing that metals alone are wetted gets 50. No nitride, silica or passivated face was among these. A search of twice the effort from another seed, on 25 random pairs of this sort, ended over 0.1 eV lower for 8 of 129 structures and as much higher for 1 (by at most 1.2 eV, or 11% of that one's binding against free atoms). It found 6 forms that the first hadn't, and missed 3. With a denser mesh (and a metal one layer thicker) or a wider sheet, the binding per atom of 12 clusters of four against free atoms moved by at most 0.09 eV (2%). Heaped less flat moved by at most 0.11 eV (10% of its mean size), but for one case whose new search missed the lowest heap, by 2.0 eV.", "doubts": ["Some of these results are doubtful; see the notes after them."], "energies_eV": {"heaped less flat, for the whole cluster (positive if flat is lower)": {"r²SCAN+rVV10": 0.75, "RPBE": 0.47, "PBEsol": 0.7}, "binding per atom, against lone adatoms": {"r²SCAN+rVV10": 0.91, "RPBE": 0.74, "PBEsol": 0.95}, "binding of the last atom, against a lone adatom": {"r²SCAN+rVV10": 1.59, "RPBE": 1.36, "PBEsol": 1.66}, "energy per atom over the bulk metal": {"r²SCAN+rVV10": 1.25, "RPBE": 1.06, "PBEsol": 1.29}, "binding per atom, against free atoms": {"r²SCAN+rVV10": 6.33, "RPBE": 5.47, "PBEsol": 7.09}, "binding against two clusters, of 3 and 2 atoms": {"r²SCAN+rVV10": 1.82, "RPBE": 1.31, "PBEsol": 1.83}}, "agreement_on_the_sign": {"heaped less flat, for the whole cluster (positive if flat is lower)": "all 3 methods agree", "binding per atom, against lone adatoms": "all 3 methods agree"}, "structures_in_r²SCAN+rVV10": {"surface_cell_ang": [[10.84, 0.0], [5.42, 9.39]], "flat": {"shape": "planar", "raised_atoms": 0, "distances_between_neighbours_ang": [2.54, 2.57, 2.57, 2.57, 2.57, 2.6, 2.6], "each_atom's_nearest_in_the_slab_ang": ["Ir 2.63, Ir 2.63, Ir 2.64", "Ir 2.53, Ir 2.55, Ir 2.65", "Ir 2.58, Ir 2.60, Ir 2.63", "Ir 2.58, Ir 2.60, Ir 2.63", "Ir 2.53, Ir 2.55, Ir 2.65"], "heights_over_the_clean_slab's_highest_atom_but_H_ang": [2.11, 2.08, 2.09, 2.09, 2.08], "largest_move_of_a_slab_atom_but_H_ang": 0.12, "bader_charge_e": -0.17, "atoms'_Hirshfeld_moments_muB": [0.7, 0.5, 0.8, 0.8, 0.5], "moment_of_the_cell_muB": 4.5, "work_function_eV": 4.96, "binding_within_the_cluster_lifted_off_and_frozen_eV": 16.32, "binding_of_that_frozen_cluster_to_the_slab_eV": 15.31, "distance_to_its_periodic_image_ang": 5.7, "atoms_from_its_middle_ang": ["Ir -0.81 0.47 0.02", "Ir -2.04 -1.79 -0.01", "Ir 0.52 -1.77 0.00", "Ir 1.80 0.43 0.00", "Ir 0.53 2.66 -0.01"], "nearest_slab_atoms_ang": ["Ir 1.95 2.09 -2.03", "Ir -0.84 -2.74 -2.03", "Ir -0.93 2.11 -2.03", "Ir -2.29 -0.25 -2.03", "Ir 0.53 -0.30 -2.12", "Ir 3.28 -0.30 -2.01", "Ir 1.90 -2.68 -2.01", "Ir -3.56 -2.64 -2.02", "Ir 0.51 4.40 -2.02"]}, "heaped": {"shape": "three-dimensional", "raised_atoms": 1, "distances_between_neighbours_ang": [2.5, 2.52, 2.55, 2.55, 2.55, 2.55, 2.55, 2.55], "each_atom's_nearest_in_the_slab_ang": ["Ir 2.54, Ir 2.63, Ir 2.67", "Ir 2.54, Ir 2.63, Ir 2.67", "Ir 2.51, Ir 2.63, Ir 2.67", "Ir 2.51, Ir 2.63, Ir 2.68", "Ir 4.23"], "heights_over_the_clean_slab's_highest_atom_but_H_ang": [2.1, 2.1, 2.06, 2.06, 3.89], "largest_move_of_a_slab_atom_but_H_ang": 0.12, "bader_charge_e": 0.06, "atoms'_Hirshfeld_moments_muB": [0.5, 0.5, 0.4, 0.4, 0.2], "moment_of_the_cell_muB": 2.1, "work_function_eV": 4.77, "binding_within_the_cluster_lifted_off_and_frozen_eV": 17.23, "binding_of_that_frozen_cluster_to_the_slab_eV": 13.65, "distance_to_its_periodic_image_ang": 7.4, "atoms_from_its_middle_ang": ["Ir -1.26 -1.28 -0.34", "Ir 1.26 -1.28 -0.34", "Ir 1.25 1.27 -0.38", "Ir -1.25 1.27 -0.38", "Ir 0.00 0.02 1.45"], "nearest_slab_atoms_ang": ["Ir 1.39 0.00 -2.54", "Ir -1.39 0.00 -2.54", "Ir 0.00 2.45 -2.38", "Ir 0.00 -2.38 -2.38", "Ir -2.71 -2.34 -2.32", "Ir 2.71 -2.34 -2.32", "Ir 2.72 2.38 -2.32", "Ir -2.72 2.38 -2.32"]}}, "lone_adatom": {"binding_against_the_free_atom_eV": {"r²SCAN+rVV10": 5.42, "RPBE": 4.72, "PBEsol": 6.13}, "in_r²SCAN+rVV10": {"each_atom's_nearest_in_the_slab_ang": ["Ir 2.44, Ir 2.44, Ir 2.44"], "heights_over_the_clean_slab's_highest_atom_but_H_ang": [1.83], "largest_move_of_a_slab_atom_but_H_ang": 0.15, "bader_charge_e": -0.06, "atoms'_Hirshfeld_moments_muB": [0.9], "moment_of_the_cell_muB": 1.5, "work_function_eV": 5.1}}, "free_atom's_unpaired_electrons": {"r²SCAN+rVV10": 3.0, "RPBE": 3.0, "PBEsol": 3.0}, "bulk_metal_cohesive_energy_eV": {"r²SCAN+rVV10": 7.58, "RPBE": 6.53, "PBEsol": 8.38}, "clean_slab_in_r²SCAN+rVV10": {"work_function_eV": 5.57}, "other_runs": "Those of the lone adatom, the clean slab and the other references are in this pair's record of two atoms, and each smaller cluster's in its own.", "notes_on_the_results": {"doubts": ["With 4 Ir a learned potential gave a lower structure that came too near its periodic image, such as an endless chain, so a larger cell may hold a lower and longer shape.", "The program questioned the state or energy of the heaped cluster in r²SCAN+rVV10 (unconfirmed_state)."]}, "run_times": ["search for a cluster's structures on the learned potential PET-MAD-S v1.6.0 (69 atoms): 401 s on 8 vCPUs (AMD EPYC).", "search for a cluster's structures on the learned potential PET-OMat-S v1.0.0 (69 atoms): 271 s on 8 vCPUs (Intel Xeon).", "r²SCAN+rVV10 points of a first look at a cluster (first steps chosen on PET-MAD-S v1.6.0, corrected to them), in the DFT code, 7 runs (69 atoms): 248 to 686 s each on 8 vCPUs (AMD EPYC, Intel Xeon).", "r²SCAN+rVV10 points of a first look at a cluster (first steps chosen on PET-OMat-S v1.0.0, corrected to them), in the DFT code, 8 runs (69 atoms): 204 to 373 s each on 8 vCPUs (AMD EPYC, Intel Xeon).", "r²SCAN+rVV10 points that relax a cluster (first steps chosen on PET-OMat-S v1.0.0, corrected to them), in the DFT code (69 atoms): 632 s on 8 vCPUs (AMD EPYC).", "r²SCAN+rVV10 points that relax a cluster, with the search for lower states (first steps chosen on PET-MAD-S v1.6.0, corrected to them), in the DFT code (69 atoms): 1,698 s on 16 vCPUs (Intel Xeon).", "r²SCAN+rVV10 points that relax a cluster, with the search for lower states (first steps chosen on PET-OMat-S v1.0.0, corrected to them), in the DFT code (69 atoms): 1,703 s on 16 vCPUs (AMD EPYC).", "RPBE points that relax a cluster, with the search for lower states (first steps chosen on PET-MAD-S v1.6.0, corrected to them), in the DFT code (69 atoms): 651 s on 16 vCPUs (Intel Xeon).", "PBEsol points that relax a cluster, with the search for lower states (first steps chosen on PET-MAD-S v1.6.0, corrected to them), in the DFT code (69 atoms): 470 s on 16 vCPUs (Intel Xeon).", "r²SCAN+rVV10 single points of a cluster lifted off its slab, with the search for lower states, in the DFT code, 2 runs (5 atoms): 535 to 980 s each on 8 vCPUs (AMD EPYC, Intel Xeon).", "RPBE points that relax a cluster, with the search for lower states (first steps chosen on PET-OMat-S v1.0.0, corrected to them), in the DFT code (69 atoms): 783 s on 16 vCPUs (Intel Xeon).", "PBEsol points that relax a cluster, with the search for lower states (first steps chosen on PET-OMat-S v1.0.0, corrected to them), in the DFT code (69 atoms): 270 s on 16 vCPUs (AMD EPYC)."]}